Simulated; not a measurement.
{"material": "Fm-3m VN(100) on P4/nmm BiOF(001)", "family": "metals on semiconductors and insulators", "design": {"substrate": "BiOF", "film": "VN", "fit": 1}, "method": "One abrupt interface between two stoichiometric slabs in vacuum, at 0 K, with the film strained to the substrate. Indices are on the axes of each space group's standard setting. Each crystal was relaxed beforehand in r²SCAN+rVV10 in VASP. The learned potential PET-MAD ranked its faces and endings, and with D3 chose the arrangement, and but for magnetic metals and some other magnets set the film's thinning and inner displacements and each slab's far face, which DFT holds as they are. r²SCAN+rVV10 in our DFT code (PAW, 480 eV, dipole correction) relaxed up to 6 Å on each side of the interface, and the same atoms of each slab alone, for up to three pairs of endings. The values are those of the pair with the highest work of separation less the cost of its two cuts, which is the potential's less what the bare slabs gain in DFT. Band edges are those of the unstrained bulk crystals in HSE06, plus any spin–orbit shift from r²SCAN in VASP, lined up by the atoms' potentials in each slab's middle, and followed to the interface along any field there.", "check_against_measurements": {"summary": "The barriers were compared with published measurements on 249 pairs, whatever face was measured and with a pair's two barriers related by its measured gap, and were 0.45 eV off for electrons and 0.53 for holes (root mean square), with the largest misses on wide gaps. Their differences between two substrates under one metal beat predicting none, though for electrons only narrowly without the gaps of over 5 eV, but those between two metals on one substrate didn't: they were 0.44 eV off against 0.38, though 70% of those measured at 0.2 eV or more had the right sign. The works were compared with those of 62 pairs, mostly from liquid drops on ceramics or glass and then raised by 28% (the median by which the solid metals' calculated surface energies exceed their liquids' measured surface tensions), and were 0.76 J/m² too high on average, most of all on nitrides, SiC and diamond, and their differences were worse than predicting none (1.04 against 0.54 J/m²). The dipole is unchecked. Where two metals' barriers were calculated to differ by 0.65 eV or more, the measured difference was typically a third of that, so a ranking of metals is the calculation's, and may not hold in real contacts. The 25 electron barriers that were calculated at 0.6 eV or less, with 1.5 eV or more for holes, were 0.5 eV too low on average. About a fifth of the library was added after this comparison: most of its magnets, ordered alloys and semimetals, every crystal of over 24 atoms, and those with Pr, Nd or a noble gas. Eleven electron barriers with those metals, seven of them Cr's, were then 0.77 eV off, or 0.43 without Cr on BN, which was 2.2 eV too low. Three more were stopped unfinished.", "properties": {"electron barrier": {"bar": "missed, with an error in a change of substrate of 0.63 eV, against a bar of 0.40 and 1.31 for predicting no change", "least_change_taken_as_resolved": "0.65 eV"}, "hole barrier": {"bar": "missed, with an error in a change of substrate of 0.80 eV, against a bar of 0.40 and 1.71 for predicting no change", "least_change_taken_as_resolved": "0.8 eV"}}, "failed": {"a barrier's change between two metals on one substrate": "an error of 0.44 eV, against a bar of 0.40 and 0.38 for predicting no change", "work of separation": "an error in a change of 1.04 J/m², against a bar of 0.45 and 0.54 for predicting no change"}}, "warnings": ["VN is taken to have no magnetic order, and so has no spin here, whether or not r²SCAN would give it a moment.", "Nothing tests how far the two crystals would react in time, or whether this interface could be grown. Other faces, endings or oxygen contents can give very different values."], "caution": "Some of these results are doubtful; see the notes after them.", "substrate": {"formula": "BiOF", "space_group": "P4/nmm", "lattice_lengths_A": [3.729, 3.729, 6.179], "face": "(001)", "cells_in_the_ending": 1, "outer_planes_before_relaxing": "F, Bi at 0.8 Å, O₂ at 2.1 Å", "on_the_relaxed_bare_face": "each element's outermost atom lies at a depth of 0.0 Å for F, 0.8 Å for Bi and 2.1 Å for O", "r2scan_rvv10_gap_without_spin_orbit_coupling_eV": 3.78, "spin_orbit_coupling_included": true, "bare_ionisation_energy_eV": 7.45}, "film": {"formula": "VN", "space_group": "Fm-3m", "lattice_lengths_A": [4.099, 4.099, 4.099], "face": "(100)", "cells_in_the_ending": 1, "outer_planes_before_relaxing": "VN, VN at 2.0 Å", "on_the_relaxed_bare_face": "each element's outermost atom lies at a depth of 0.0 Å for N and 0.3 Å for V", "note": "The lattice lengths are the unstrained crystal's, and the bare levels the strained film's.", "bare_work_function_eV": 3.59}, "fit": "8 cells of VN(100) on 5 of BiOF(001), with [010] along [120], in 69.5 Å² and 186 atoms; the film is strained by +1.7% and +1.7% in the plane and −0.7% along its normal", "values": {"hole_barrier_eV": 4.19, "work_of_separation_J_per_m2": 0.77, "shortest_distance_across_A": 2.15, "interface_dipole_eV": 0.33}, "standard_errors": {}, "definitions": {"hole_barrier_eV": "The Fermi level less the substrate's valence edge.", "work_of_separation_J_per_m2": "The energy to part the interface into two relaxed slabs, with the film still strained.", "shortest_distance_across_A": "The shortest distance between an atom of the substrate and one of the film.", "interface_dipole_eV": "How far joining raises the film's levels against the substrate's, from where a common vacuum level puts them."}, "search": ["the learned potential PET-MAD, with D3's dispersion, relaxed 32 placings, and has a work of separation of 1.03 J/m² for this one", "BiOF ends, before relaxing and in one cell of its face, in F, Bi at 0.8 Å, O₂ at 2.1 Å", "VN ends, before relaxing and in one cell of its face, in VN, VN at 2.0 Å"], "bonding": "shortest distance across 2.15 Å (V–F, the film's atom first); contacts within 1.17 times their covalent radii and 0.7 Å of both atoms' shortest: V–F 5.8 per nm² at 2.15–2.18 Å, V–Bi 5.8 per nm² at 3.42–3.48 Å", "structure": {"cell_A": [[3.729, 7.458, 0.0], [-7.458, 3.729, 0.0], [0.0, 0.0, 43.2]], "symbols": "F Bi O O Bi F F Bi O O Bi F F Bi O O Bi F F Bi O O Bi F F Bi O O Bi F F Bi O O Bi F F Bi O O Bi F F Bi O O Bi F F Bi O O Bi F F Bi O O Bi F F Bi O O Bi F F Bi O O Bi F F Bi O O Bi F F Bi O O Bi F F Bi O O Bi F V N V N V N V N V N V N V N V N V N V N V N V N V N V N V N V N V N V N V N V N V N V N V N V N V N V N V N V N V N V N V N V N V N V N V N V N V N V N V N V N V N V N V N V N V N V N V N V N", "substrate_atoms": 90, "positions_from_the_learned_potential_A": [[-1.73, 3.9, 7.07], [-3.83, 5.47, 7.9], [-3.74, 3.71, 9.21], [-1.88, 5.58, 9.21], [-1.91, 3.67, 10.49], [-3.68, 5.67, 11.37], [-1.86, 3.73, 13.25], [-3.73, 5.59, 14.1], [-3.73, 3.73, 15.4], [-1.86, 5.59, 15.4], [-1.86, 3.73, 16.69], [-3.73, 5.59, 17.54], [-2.04, 3.85, 19.5], [-3.7, 5.52, 20.2], [-3.75, 3.71, 21.59], [-1.83, 5.57, 21.6], [-1.91, 3.75, 22.85], [-3.78, 5.62, 23.42], [-1.73, 7.63, 7.07], [-3.83, 9.2, 7.9], [-3.74, 7.44, 9.21], [-1.88, 9.3, 9.21], [-1.91, 7.4, 10.49], [-3.68, 9.4, 11.37], [-1.86, 7.46, 13.25], [-3.73, 9.32, 14.1], [-3.73, 7.46, 15.4], [-1.86, 9.32, 15.4], [-1.86, 7.46, 16.69], [-3.73, 9.32, 17.54], [-1.75, 7.37, 19.51], [-3.81, 9.31, 20.27], [-3.69, 7.51, 21.58], [-1.85, 9.34, 21.68], [-1.88, 7.42, 22.85], [-3.68, 9.87, 23.93], [-5.46, 3.9, 7.07], [-0.1, 1.75, 7.9], [3.71, 7.44, 9.21], [-5.61, 5.58, 9.21], [-5.64, 3.67, 10.49], [0.05, 1.94, 11.37], [-5.59, 3.73, 13.25], [0.0, 1.86, 14.1], [0.0, 0.0, 15.4], [-5.59, 5.59, 15.4], [-5.59, 3.73, 16.69], [0.0, 1.86, 17.54], [-5.36, 3.84, 19.49], [-0.05, 1.88, 20.33], [0.02, 0.05, 21.57], [-5.63, 5.63, 21.53], [-5.6, 3.79, 22.83], [-0.52, 1.9, 23.91], [-5.46, 7.63, 7.07], [-0.1, 5.47, 7.9], [-0.02, 3.71, 9.21], [1.84, 5.58, 9.21], [1.82, 3.67, 10.49], [0.05, 5.67, 11.37], [1.86, 3.73, 13.25], [-0.0, 5.59, 14.1], [0.0, 3.73, 15.4], [1.86, 5.59, 15.4], [1.86, 3.73, 16.69], [-0.0, 5.59, 17.54], [-5.46, 7.62, 19.5], [0.02, 5.65, 20.27], [-0.01, 3.72, 21.67], [1.9, 5.58, 21.62], [-5.53, 7.44, 22.84], [0.59, 5.58, 23.94], [2.0, 7.63, 7.07], [-0.1, 9.2, 7.9], [-0.02, 7.44, 9.21], [-1.88, 1.85, 9.21], [1.82, 7.4, 10.49], [-3.68, 1.94, 11.37], [1.86, 7.46, 13.25], [-3.73, 1.86, 14.1], [0.0, 7.46, 15.4], [-1.86, 1.86, 15.4], [1.86, 7.46, 16.69], [-3.73, 1.86, 17.54], [1.81, 7.33, 19.53], [-0.04, 9.3, 20.29], [-0.02, 7.42, 21.62], [-1.91, 1.9, 21.59], [1.86, 7.46, 23.01], [0.02, 8.8, 23.94], [0.02, 3.74, 35.9], [0.95, 5.61, 36.13], [-1.84, 4.67, 34.1], [0.02, 3.74, 34.01], [0.01, 3.74, 31.99], [-1.85, 4.67, 31.99], [-1.64, 4.76, 30.02], [0.04, 3.65, 29.99], [-0.02, 3.9, 27.95], [-1.92, 4.64, 28.03], [-1.86, 4.67, 26.18], [0.03, 3.72, 25.91], [1.88, 7.47, 35.9], [-0.91, 1.88, 36.13], [0.02, 8.4, 34.1], [1.89, 7.47, 34.01], [1.88, 7.47, 31.99], [0.01, 8.4, 31.99], [0.21, 8.47, 29.98], [1.9, 7.38, 29.95], [1.83, 7.66, 27.85], [-0.06, 8.37, 27.95], [0.12, 8.68, 26.01], [1.86, 7.54, 25.86], [-6.51, 4.67, 35.9], [-5.57, 6.54, 36.13], [-0.91, 1.88, 34.1], [-6.5, 4.67, 34.01], [-6.51, 4.67, 31.99], [-0.92, 1.88, 31.99], [-1.09, 1.79, 29.99], [-6.6, 4.62, 29.97], [-6.43, 4.75, 27.92], [-0.85, 1.92, 27.95], [-0.62, 1.85, 25.99], [-6.41, 4.64, 25.85], [-3.71, 5.61, 35.9], [-2.78, 7.47, 36.13], [-5.57, 6.54, 34.1], [-3.71, 5.61, 34.01], [-3.71, 5.61, 31.99], [-5.58, 6.54, 31.99], [-5.54, 6.34, 30.01], [-3.63, 5.66, 30.03], [-3.88, 5.55, 28.05], [-5.6, 6.63, 28.01], [-5.45, 6.47, 26.16], [-3.67, 5.6, 26.01], [-4.64, 8.4, 35.9], [-3.71, 10.27, 36.13], [0.95, 5.6, 34.1], [-4.64, 8.4, 34.01], [-4.65, 8.4, 31.99], [0.95, 5.61, 31.99], [0.8, 5.55, 29.95], [-4.73, 8.37, 29.99], [-4.5, 8.48, 27.96], [1.03, 5.65, 27.91], [0.63, 5.54, 26.0], [-4.63, 8.3, 25.91], [-1.85, 9.33, 35.9], [-4.64, 3.74, 36.13], [-3.71, 10.27, 34.1], [-1.84, 9.34, 34.01], [-1.85, 9.33, 31.99], [-3.71, 10.27, 31.99], [-3.68, 10.11, 29.94], [-1.77, 9.39, 29.99], [-2.0, 9.28, 27.95], [-3.74, 10.35, 27.9], [-3.63, 9.93, 25.99], [-1.81, 9.31, 25.93], [-2.78, 2.81, 35.9], [-1.84, 4.67, 36.13], [-4.64, 3.74, 34.1], [-2.77, 2.81, 34.01], [-2.78, 2.81, 31.99], [-4.65, 3.74, 31.99], [-4.69, 3.92, 30.05], [-2.79, 2.9, 30.0], [-2.73, 2.64, 28.0], [-4.65, 3.67, 28.01], [-4.64, 3.89, 26.17], [-2.76, 2.89, 25.95], [-0.92, 6.54, 35.9], [0.02, 8.4, 36.13], [-2.77, 7.47, 34.1], [-0.91, 6.54, 34.01], [-0.92, 6.54, 31.99], [-2.78, 7.47, 31.99], [-2.83, 7.69, 30.02], [-0.92, 6.64, 30.0], [-0.86, 6.39, 27.98], [-2.76, 7.39, 28.03], [-2.77, 7.43, 26.18], [-0.99, 6.52, 25.92]], "relaxed_positions_A": [[-1.73, 3.9, 7.07], [-3.83, 5.47, 7.9], [-3.74, 3.71, 9.21], [-1.88, 5.58, 9.21], [-1.91, 3.67, 10.49], [-3.68, 5.67, 11.37], [-1.86, 3.73, 13.25], [-3.73, 5.59, 14.1], [-3.73, 3.73, 15.4], [-1.86, 5.59, 15.4], [-1.86, 3.73, 16.69], [-3.73, 5.59, 17.54], [-1.95, 3.76, 19.41], [-3.72, 5.6, 20.24], [-3.76, 3.7, 21.54], [-1.83, 5.56, 21.55], [-1.91, 3.73, 22.84], [-3.74, 5.56, 23.39], [-1.73, 7.63, 7.07], [-3.83, 9.2, 7.9], [-3.74, 7.44, 9.21], [-1.88, 9.3, 9.21], [-1.91, 7.4, 10.49], [-3.68, 9.4, 11.37], [-1.86, 7.46, 13.25], [-3.73, 9.32, 14.1], [-3.73, 7.46, 15.4], [-1.86, 9.32, 15.4], [-1.86, 7.46, 16.69], [-3.73, 9.32, 17.54], [-1.9, 7.36, 19.42], [-3.73, 9.34, 20.29], [-3.69, 7.49, 21.56], [-1.86, 9.32, 21.65], [-1.85, 7.42, 22.85], [-3.72, 9.85, 23.88], [-5.46, 3.9, 7.07], [-0.1, 1.75, 7.9], [3.71, 7.44, 9.21], [-5.61, 5.58, 9.21], [-5.64, 3.67, 10.49], [0.05, 1.94, 11.37], [-5.59, 3.73, 13.25], [0.0, 1.86, 14.1], [0.0, 0.0, 15.4], [-5.59, 5.59, 15.4], [-5.59, 3.73, 16.69], [0.0, 1.86, 17.54], [-5.57, 3.81, 19.42], [-0.02, 1.86, 20.29], [0.03, 0.04, 21.56], [-5.62, 5.63, 21.54], [-5.58, 3.78, 22.83], [-0.51, 1.88, 23.85], [-5.46, 7.63, 7.07], [-0.1, 5.47, 7.9], [-0.02, 3.71, 9.21], [1.84, 5.58, 9.21], [1.82, 3.67, 10.49], [0.05, 5.67, 11.37], [1.86, 3.73, 13.25], [0.0, 5.59, 14.1], [0.0, 3.73, 15.4], [1.86, 5.59, 15.4], [1.86, 3.73, 16.69], [0.0, 5.59, 17.54], [-5.47, 7.46, 19.42], [0.03, 5.59, 20.3], [0.01, 3.73, 21.65], [1.92, 5.57, 21.58], [-5.53, 7.46, 22.84], [0.58, 5.6, 23.89], [2.0, 7.63, 7.07], [-0.1, 9.2, 7.9], [-0.02, 7.44, 9.21], [-1.88, 1.85, 9.21], [1.82, 7.4, 10.49], [-3.68, 1.94, 11.37], [1.86, 7.46, 13.25], [-3.73, 1.86, 14.1], [0.0, 7.46, 15.4], [-1.86, 1.86, 15.4], [1.86, 7.46, 16.69], [-3.73, 1.86, 17.54], [1.9, 7.44, 19.44], [0.01, 9.29, 20.29], [-0.01, 7.41, 21.57], [-1.9, 1.89, 21.56], [1.88, 7.46, 23.02], [0.03, 8.8, 23.87], [0.01, 3.75, 35.91], [0.95, 5.62, 36.14], [-1.85, 4.68, 34.11], [0.02, 3.75, 34.02], [0.01, 3.75, 32.0], [-1.85, 4.68, 32.0], [-1.64, 4.74, 30.04], [0.04, 3.64, 29.99], [-0.04, 3.86, 27.94], [-1.93, 4.64, 28.04], [-1.85, 4.68, 26.18], [0.03, 3.73, 25.87], [1.88, 7.48, 35.91], [-0.92, 1.89, 36.14], [0.02, 8.41, 34.11], [1.88, 7.48, 34.02], [1.88, 7.48, 32.0], [0.01, 8.41, 32.0], [0.2, 8.46, 30.0], [1.9, 7.36, 29.99], [1.8, 7.64, 27.92], [-0.09, 8.38, 27.97], [0.09, 8.64, 26.04], [1.86, 7.53, 25.9], [-6.51, 4.68, 35.91], [-5.58, 6.55, 36.14], [-0.91, 1.89, 34.11], [-6.51, 4.69, 34.02], [-6.51, 4.68, 32.0], [-0.92, 1.89, 32.0], [-1.09, 1.8, 30.03], [-6.62, 4.62, 29.99], [-6.47, 4.73, 27.95], [-0.86, 1.92, 27.95], [-0.61, 1.86, 26.0], [-6.46, 4.62, 25.86], [-3.72, 5.62, 35.91], [-2.78, 7.48, 36.14], [-5.57, 6.55, 34.11], [-3.71, 5.62, 34.02], [-3.72, 5.62, 32.0], [-5.58, 6.55, 32.0], [-5.54, 6.33, 30.02], [-3.61, 5.66, 30.06], [-3.83, 5.59, 28.11], [-5.6, 6.62, 28.03], [-5.56, 6.47, 26.18], [-3.71, 5.6, 26.04], [-4.65, 8.41, 35.91], [-3.71, 10.28, 36.14], [0.95, 5.62, 34.11], [-4.64, 8.41, 34.02], [-4.65, 8.41, 32.0], [0.94, 5.62, 32.0], [0.8, 5.54, 30.03], [-4.75, 8.36, 30.01], [-4.51, 8.46, 28.01], [1.01, 5.64, 27.97], [0.66, 5.57, 26.03], [-4.64, 8.32, 25.94], [-1.85, 9.35, 35.91], [-4.64, 3.75, 36.14], [-3.71, 10.28, 34.11], [-1.85, 9.35, 34.02], [-1.85, 9.35, 32.0], [-3.72, 10.28, 32.0], [-3.68, 10.09, 30.02], [-1.76, 9.39, 29.99], [-2.02, 9.3, 27.95], [-3.76, 10.36, 27.96], [-3.68, 9.97, 26.04], [-1.83, 9.33, 25.9], [-2.78, 2.82, 35.91], [-1.85, 4.69, 36.14], [-4.64, 3.75, 34.11], [-2.78, 2.82, 34.02], [-2.79, 2.82, 32.0], [-4.65, 3.75, 32.0], [-4.7, 3.92, 30.05], [-2.8, 2.9, 30.01], [-2.75, 2.66, 28.01], [-4.66, 3.69, 28.01], [-4.72, 3.88, 26.16], [-2.78, 2.89, 25.94], [-0.92, 6.55, 35.91], [0.02, 8.41, 36.14], [-2.78, 7.48, 34.11], [-0.91, 6.55, 34.02], [-0.92, 6.55, 32.0], [-2.79, 7.48, 32.0], [-2.84, 7.69, 30.05], [-0.93, 6.65, 30.01], [-0.89, 6.42, 28.0], [-2.76, 7.39, 28.03], [-2.68, 7.36, 26.16], [-0.96, 6.55, 25.91]], "largest_force_eV_per_A": 0.084}, "notes_on_the_results": {"known_limit": "Against measurements of liquid metals on crystals with a gap, this method's works of separation did worse than predicting no change. They are those of ideal, clean faces, and can be many times the measured ones, above all on diamond, SiC and nitrides. "}, "run_times": ["structure search with the learned potential PET-MAD and D3 (186 atoms): 726 s on 16 vCPUs (AMD EPYC).", "r²SCAN+rVV10 potentials and edges of a bulk crystal in our DFT code (6 atoms): 4 s on 16 vCPUs (AMD EPYC).", "HSE06 band edges of a bulk crystal in our DFT code (6 atoms): 6 s on 16 vCPUs (AMD EPYC).", "r²SCAN+rVV10 relaxation of a slab in our DFT code, 3 runs (90 to 186 atoms): 125 to 822 s each on 16 vCPUs (Intel Xeon).", "r²SCAN+rVV10 single point of a slab in our DFT code, 3 runs (90 to 186 atoms): 86 to 1,286 s each on 16 vCPUs (AMD EPYC, Intel Xeon)."]}